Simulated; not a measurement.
{"material": "amorphous Mg₃₅Al₃₁Si₁₈Y₁₆ oxide", "family": "silicate, aluminate and oxynitride glasses", "design": {"Al": 31, "Mg": 35, "Sr": 0, "La": 0, "Y": 16, "Sc": 0, "Ta": 0, "Ti": 0, "nitrogen": 0}, "nominal_atomic_percent": {"Mg": 14.49, "Al": 12.84, "Si": 7.45, "Y": 6.62, "O": 58.59}, "method": "One small cell of this glass, which a learned potential quenched from the melt. r²SCAN in the DFT code relaxed the atoms without spin, in a cell whose volume the potential had set, and HSE06 was run on the result. A gap lies between a cell's highest filled and lowest empty levels at Γ, so tail and defect states count. The formation energy is from the elements' crystals and O₂ and N₂ molecules, with no correction. The quench is many orders of magnitude faster than any real melt's, and the glass has no hydrogen or pores, so a deposited film may be denser or lighter. This composition may crystallise or unmix when it is really melted.", "check_against_measurements": "None of these values has been checked against measurements.", "atoms_in_the_cell": {"Al": 10, "Mg": 11, "O": 47, "Si": 6, "Y": 6}, "shows_crystalline_order": false, "formation_energy_ev_per_atom": -3.146, "r2scan_gap_ev": 4.27, "hse06_gap_ev": 5.336, "relaxation": {"converged": true, "steps": 6, "energy_change_ev": -0.082, "largest_force_left_ev_per_angstrom": 0.033}, "structure_from_the_learned_potential": {"cubic_cell_side_angstrom": 9.999, "positions_angstrom": {"Al": [[1.214, 9.792, 5.487], [6.508, 7.253, 0.507], [8.932, 5.24, 3.952], [4.626, 5.405, 8.417], [9.419, 6.948, 0.56], [7.204, 5.152, 8.876], [6.035, 9.315, 6.737], [1.381, 2.727, 6.379], [5.911, 5.481, 2.903], [9.55, 2.57, 9.346]], "Mg": [[3.249, 3.654, 3.86], [1.601, 5.759, 5.72], [5.332, 3.142, 0.669], [6.75, 2.244, 8.42], [3.442, 9.178, 8.538], [1.343, 4.254, 1.279], [8.513, 3.843, 6.537], [8.298, 0.666, 1.179], [9.083, 0.97, 6.983], [0.514, 9.392, 8.906], [8.2, 4.132, 1.335]], "O": [[7.75, 0.541, 3.247], [2.092, 0.626, 9.227], [0.49, 0.363, 2.064], [2.856, 7.189, 5.218], [8.123, 3.651, 9.262], [7.421, 2.106, 6.564], [4.572, 8.34, 7.086], [4.209, 5.272, 3.333], [0.845, 5.939, 0.304], [9.3, 7.936, 2.039], [9.789, 4.697, 2.506], [0.374, 9.355, 6.939], [9.18, 2.456, 1.236], [4.45, 5.714, 6.712], [3.147, 5.491, 9.3], [8.503, 3.586, 4.538], [5.872, 6.511, 9.068], [2.086, 7.965, 9.038], [5.679, 4.018, 8.849], [5.631, 7.033, 1.983], [1.799, 3.906, 5.174], [9.049, 0.884, 9.047], [7.415, 6.089, 3.649], [7.891, 5.513, 7.331], [3.672, 2.365, 0.138], [5.344, 7.521, 4.757], [5.961, 0.258, 8.232], [7.873, 6.013, 0.486], [4.464, 2.179, 4.285], [1.996, 8.355, 2.075], [4.061, 9.816, 3.137], [1.104, 6.018, 7.586], [2.729, 2.514, 7.494], [7.583, 8.704, 6.186], [4.39, 9.56, 0.24], [6.403, 1.49, 0.394], [9.762, 6.128, 5.173], [6.954, 8.959, 0.475], [2.11, 2.767, 2.472], [2.923, 0.171, 5.49], [9.283, 7.878, 9.123], [0.579, 1.45, 5.34], [0.44, 8.848, 4.239], [1.237, 3.099, 9.684], [5.615, 0.208, 5.269], [9.956, 2.845, 7.434], [6.374, 3.971, 2.102]], "Si": [[4.166, 0.593, 4.567], [4.309, 7.136, 5.971], [2.478, 2.236, 9.047], [5.875, 0.037, 9.875], [0.547, 8.823, 2.634], [1.804, 6.377, 9.004]], "Y": [[6.78, 2.095, 4.423], [2.773, 0.682, 1.511], [7.302, 8.411, 3.976], [3.709, 7.483, 3.097], [9.165, 7.277, 7.001], [0.111, 2.369, 3.27]]}}, "structure_relaxed_by_dft": {"cubic_cell_side_angstrom": 9.999, "positions_angstrom": {"Al": [[1.197, 9.809, 5.495], [6.512, 7.268, 0.49], [8.928, 5.24, 3.964], [4.632, 5.403, 8.393], [9.419, 6.93, 0.578], [7.21, 5.145, 8.878], [6.028, 9.324, 6.731], [1.381, 2.749, 6.383], [5.902, 5.487, 2.881], [9.561, 2.573, 9.344]], "Mg": [[3.228, 3.656, 3.868], [1.594, 5.777, 5.726], [5.335, 3.152, 0.655], [6.768, 2.232, 8.419], [3.437, 9.152, 8.561], [1.31, 4.216, 1.274], [8.522, 3.842, 6.555], [8.333, 0.673, 1.158], [9.107, 0.981, 6.991], [0.524, 9.39, 8.918], [8.197, 4.121, 1.336]], "O": [[7.779, 0.559, 3.264], [2.114, 0.618, 9.198], [0.479, 0.323, 2.0], [2.866, 7.194, 5.191], [8.123, 3.643, 9.27], [7.441, 2.093, 6.576], [4.561, 8.347, 7.078], [4.19, 5.269, 3.292], [0.847, 5.918, 0.304], [9.286, 7.901, 2.08], [9.78, 4.683, 2.521], [0.374, 9.34, 6.95], [9.19, 2.462, 1.238], [4.448, 5.732, 6.696], [3.153, 5.485, 9.278], [8.483, 3.589, 4.548], [5.875, 6.519, 9.054], [2.077, 7.952, 9.068], [5.685, 4.019, 8.834], [5.651, 7.043, 1.974], [1.781, 3.926, 5.169], [9.062, 0.885, 9.059], [7.404, 6.068, 3.654], [7.895, 5.511, 7.339], [3.679, 2.356, 0.137], [5.348, 7.541, 4.742], [5.986, 0.255, 8.238], [7.869, 6.014, 0.487], [4.475, 2.199, 4.274], [1.969, 8.29, 2.103], [4.037, 9.844, 3.138], [1.096, 6.033, 7.592], [2.744, 2.544, 7.487], [7.569, 8.692, 6.175], [4.41, 9.537, 0.239], [6.409, 1.493, 0.392], [9.755, 6.163, 5.163], [6.975, 8.976, 0.473], [2.09, 2.738, 2.484], [2.907, 0.204, 5.479], [9.294, 7.885, 9.156], [0.568, 1.466, 5.354], [0.396, 8.899, 4.232], [1.251, 3.058, 9.692], [5.597, 0.234, 5.279], [9.963, 2.846, 7.447], [6.369, 3.976, 2.092]], "Si": [[4.159, 0.62, 4.565], [4.314, 7.151, 5.951], [2.495, 2.227, 9.034], [5.887, 0.042, 9.879], [0.537, 8.81, 2.633], [1.806, 6.365, 9.006]], "Y": [[6.78, 2.089, 4.451], [2.74, 0.689, 1.499], [7.352, 8.377, 3.986], [3.724, 7.498, 3.083], [9.169, 7.267, 7.028], [0.073, 2.36, 3.282]]}}, "run_times": ["a learned potential's quench at 7 K/ps in LAMMPS, 4 melts to a run, 4 runs (401 atoms): 3,348 to 4,242 s each on 4 vCPUs (AMD EPYC).", "a learned potential's quench of 6 small cells in LAMMPS (82 atoms): 258 s on 4 vCPUs (AMD EPYC).", "r²SCAN relaxation, 6 runs (80 to 82 atoms): 24 to 65 s each on 16 vCPUs (Intel Xeon).", "r²SCAN single point, 6 runs (80 to 82 atoms): 6 to 16 s each on 16 vCPUs (AMD EPYC, Intel Xeon).", "HSE06 single point, 6 runs (80 to 82 atoms): 12 to 26 s each on 16 vCPUs (AMD EPYC, Intel Xeon)."]}